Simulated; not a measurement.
{"material": "I4/mmm WSi₂(101) on I4₁/amd YPO₄(100)", "family": "metals on semiconductors and insulators", "design": {"substrate": "YPO4", "film": "WSi2", "fit": 1}, "method": "One abrupt interface between two stoichiometric slabs in vacuum, at 0 K, with the film strained to the substrate. Indices are on the axes of each space group's standard setting. Each crystal was relaxed beforehand in r²SCAN+rVV10 in VASP. The learned potential PET-MAD ranked its faces and endings, and with D3 chose the arrangement, and but for magnetic metals and some other magnets set the film's thinning and inner displacements and each slab's far face, which DFT holds as they are. r²SCAN+rVV10 in our DFT code (PAW, 480 eV, dipole correction) relaxed up to 6 Å on each side of the interface, and the same atoms of each slab alone, for up to three pairs of endings. The values are those of the pair with the highest work of separation less the cost of its two cuts, which is the potential's less what the bare slabs gain in DFT. Band edges are those of the unstrained bulk crystals in HSE06, plus any spin–orbit shift from r²SCAN in VASP, lined up by the atoms' potentials in each slab's middle, and followed to the interface along any field there.", "check_against_measurements": {"summary": "The barriers were compared with published measurements on 249 pairs, whatever face was measured and with a pair's two barriers related by its measured gap, and were 0.45 eV off for electrons and 0.53 for holes (root mean square), with the largest misses on wide gaps. Their differences between two substrates under one metal beat predicting none, though for electrons only narrowly without the gaps of over 5 eV, but those between two metals on one substrate didn't: they were 0.44 eV off against 0.38, though 70% of those measured at 0.2 eV or more had the right sign. The works were compared with those of 62 pairs, mostly from liquid drops on ceramics or glass and then raised by 28% (the median by which the solid metals' calculated surface energies exceed their liquids' measured surface tensions), and were 0.76 J/m² too high on average, most of all on nitrides, SiC and diamond, and their differences were worse than predicting none (1.04 against 0.54 J/m²). The dipole is unchecked. Where two metals' barriers were calculated to differ by 0.65 eV or more, the measured difference was typically a third of that, so a ranking of metals is the calculation's, and may not hold in real contacts. The 25 electron barriers that were calculated at 0.6 eV or less, with 1.5 eV or more for holes, were 0.5 eV too low on average. About a fifth of the library was added after this comparison: most of its magnets, ordered alloys and semimetals, every crystal of over 24 atoms, and those with Pr, Nd or a noble gas. Eleven electron barriers with those metals, seven of them Cr's, were then 0.77 eV off, or 0.43 without Cr on BN, which was 2.2 eV too low. Three more were stopped unfinished.", "properties": {"electron barrier": {"bar": "missed, with an error in a change of substrate of 0.63 eV, against a bar of 0.40 and 1.31 for predicting no change", "least_change_taken_as_resolved": "0.65 eV"}, "hole barrier": {"bar": "missed, with an error in a change of substrate of 0.80 eV, against a bar of 0.40 and 1.71 for predicting no change", "least_change_taken_as_resolved": "0.8 eV"}}, "failed": {"a barrier's change between two metals on one substrate": "an error of 0.44 eV, against a bar of 0.40 and 0.38 for predicting no change", "work of separation": "an error in a change of 1.04 J/m², against a bar of 0.45 and 0.54 for predicting no change"}}, "known_limit": "Against measurements of liquid metals on crystals with a gap, this method's works of separation did worse than predicting no change. They are those of ideal, clean faces, and can be many times the measured ones, above all on diamond, SiC and nitrides.", "warnings": ["Nothing tests how far the two crystals would react in time, or whether this interface could be grown. Other faces, endings or oxygen contents can give very different values."], "substrate": {"formula": "YPO4", "space_group": "I4_1/amd", "lattice_lengths_A": [6.861, 6.861, 6.022], "face": "(100)", "cells_in_the_ending": 1, "outer_planes_before_relaxing": "O₂, Y₂P₂O₄ at 1.2 Å, O₂ at 2.4 Å", "on_the_relaxed_bare_face": "each element's outermost atom lies at a depth of 0.0 Å for O, 1.1 Å for P and 1.2 Å for Y", "hse06_gap_eV": 7.87, "r2scan_rvv10_gap_without_spin_orbit_coupling_eV": 6.61, "spin_orbit_coupling_included": true, "bare_ionisation_energy_eV": 8.81, "bare_electron_affinity_eV": 0.94}, "film": {"formula": "WSi2", "space_group": "I4/mmm", "lattice_lengths_A": [3.204, 3.204, 7.795], "face": "(101)", "cells_in_the_ending": 1, "outer_planes_before_relaxing": "Si, W at 1.0 Å, Si at 2.0 Å, Si at 3.0 Å", "on_the_relaxed_bare_face": "each element's outermost atom lies at a depth of 0.0 Å for Si and 0.9 Å for W", "note": "The lattice lengths are the unstrained crystal's, and the bare levels the strained film's.", "bare_work_function_eV": 5.16}, "fit": "6 cells of WSi₂(101) on 2 of YPO₄(100), with [1-5-1] along [01-1], in 82.6 Å² and 216 atoms; the film is strained by +1.5% and +0.5% in the plane and −0.3% along its normal", "values": {"electron_barrier_eV": 2.93, "hole_barrier_eV": 4.94, "work_of_separation_J_per_m2": 0.72, "shortest_distance_across_A": 1.78, "interface_dipole_eV": 1.3}, "standard_errors": {}, "definitions": {"electron_barrier_eV": "The substrate's conduction edge less the Fermi level.", "hole_barrier_eV": "The Fermi level less the substrate's valence edge.", "work_of_separation_J_per_m2": "The energy to part the interface into two relaxed slabs, with the film still strained.", "shortest_distance_across_A": "The shortest distance between an atom of the substrate and one of the film.", "interface_dipole_eV": "How far joining raises the film's levels against the substrate's, from where a common vacuum level puts them."}, "search": ["the learned potential PET-MAD, with D3's dispersion, relaxed 32 placings, and has a work of separation of 0.90 J/m² for this one", "YPO₄ ends, before relaxing and in one cell of its face, in O₂, Y₂P₂O₄ at 1.2 Å, O₂ at 2.4 Å", "WSi₂ ends, before relaxing and in one cell of its face, in Si, W at 1.0 Å, Si at 2.0 Å, Si at 3.0 Å"], "other_endings": [], "bonding": "shortest distance across 1.78 Å (Si–O, the film's atom first); contacts within 1.17 times their covalent radii and 0.7 Å of both atoms' shortest: Si–O 3.6 per nm² at 1.78–1.92 Å, W–O 1.2 per nm² at 2.51 Å, Si–Y 4.8 per nm² at 2.93–3.46 Å, W–Y 2.4 per nm² at 3.78–3.80 Å", "structure": {"cell_A": [[6.022, 6.861, 0.0], [-6.022, 6.861, 0.0], [0.0, 0.0, 44.8]], "symbols": "O O Y Y P P O O O O O O O O Y Y P P O O O O O O O O Y Y P P O O O O O O O O Y Y P P O O O O O O O O Y Y P P O O O O O O O O Y Y P P O O O O O O O O Y Y P P O O O O O O O O Y Y P P O O O O O O O O Y Y P P O O O O O O O O Y Y P P O O O O O O O O Y Y P P O O O O O O O O Y Y P P O O O O O O Si W Si Si W Si Si W Si Si W Si Si W Si Si W Si Si W Si Si W Si Si W Si Si W Si Si W Si Si W Si Si W Si Si W Si Si W Si Si W Si Si W Si Si W Si Si W Si Si W Si Si W Si Si W Si Si W Si Si W Si", "substrate_atoms": 144, "positions_from_the_learned_potential_A": [[-0.99, 10.29, 6.54], [-0.52, 6.86, 6.54], [-4.61, 6.86, 7.79], [-2.92, 10.29, 7.79], [0.02, 3.43, 7.66], [-1.52, 6.86, 7.67], [1.02, 2.24, 7.65], [-2.53, 8.05, 7.65], [1.02, 4.62, 7.65], [3.49, 5.67, 7.65], [-0.63, 6.86, 8.95], [-0.87, 10.29, 8.95], [-3.99, 6.86, 9.97], [2.48, 3.43, 9.97], [-1.49, 10.29, 11.17], [6.0, 6.86, 11.17], [-3.02, 6.86, 11.17], [1.51, 3.43, 11.17], [3.96, 5.66, 11.17], [0.56, 4.64, 11.18], [-2.07, 8.07, 11.17], [0.56, 2.23, 11.17], [2.46, 3.43, 12.38], [-3.97, 6.86, 12.38], [-0.96, 10.29, 13.41], [-0.55, 6.86, 13.41], [1.51, 6.86, 14.61], [3.01, 3.43, 14.61], [0.0, 3.43, 14.61], [-1.51, 6.86, 14.61], [0.96, 2.23, 14.61], [-2.46, 8.06, 14.61], [0.96, 4.63, 14.61], [3.56, 5.66, 14.61], [-0.55, 6.86, 15.81], [-0.96, 10.29, 15.81], [-3.97, 6.86, 16.84], [2.46, 3.43, 16.84], [-1.51, 10.29, 18.04], [6.02, 6.86, 18.04], [-3.01, 6.86, 18.04], [1.51, 3.43, 18.04], [3.97, 5.66, 18.04], [0.55, 4.63, 18.04], [-2.05, 8.06, 18.04], [0.55, 2.23, 18.04], [2.46, 3.43, 19.24], [-3.97, 6.86, 19.24], [-0.96, 10.29, 20.27], [-0.55, 6.86, 20.27], [1.51, 6.86, 21.41], [3.0, 3.43, 21.4], [-0.02, 3.44, 21.49], [-1.5, 6.86, 21.47], [0.94, 2.23, 21.5], [-2.46, 8.07, 21.49], [0.95, 4.64, 21.48], [3.57, 5.65, 21.48], [-0.53, 6.87, 22.67], [-0.97, 10.26, 22.66], [-3.99, 6.89, 23.75], [2.46, 3.43, 23.66], [-1.55, 10.27, 24.82], [-6.0, 6.85, 24.99], [-2.96, 6.88, 24.89], [1.42, 3.34, 24.78], [3.98, 5.65, 24.87], [0.56, 4.59, 24.91], [-1.97, 8.06, 24.83], [0.43, 2.19, 24.71], [2.36, 3.08, 26.01], [-3.82, 6.92, 26.16], [-0.99, 3.43, 6.54], [5.51, 6.86, 6.54], [1.41, 6.86, 7.79], [-2.92, 3.43, 7.79], [0.02, 10.29, 7.66], [4.5, 6.86, 7.67], [1.02, 9.11, 7.65], [3.49, 8.05, 7.65], [1.02, 11.48, 7.65], [-2.53, 5.67, 7.65], [5.39, 6.86, 8.95], [-0.87, 3.43, 8.95], [2.03, 6.86, 9.97], [2.48, 10.29, 9.97], [-1.49, 3.43, 11.17], [-0.02, 6.86, 11.17], [3.0, 6.86, 11.17], [1.51, 10.29, 11.17], [-2.06, 5.66, 11.17], [0.56, 11.5, 11.18], [3.96, 8.07, 11.17], [0.56, 9.09, 11.17], [2.46, 10.29, 12.38], [2.05, 6.86, 12.38], [-0.96, 3.43, 13.41], [5.47, 6.86, 13.41], [-4.52, 6.86, 14.61], [3.01, 10.29, 14.61], [-0.0, 10.29, 14.61], [4.52, 6.86, 14.61], [0.96, 9.09, 14.61], [3.56, 8.06, 14.61], [0.96, 11.5, 14.61], [-2.46, 5.66, 14.61], [5.47, 6.86, 15.81], [-0.96, 3.43, 15.81], [2.05, 6.86, 16.84], [2.46, 10.29, 16.84], [-1.51, 3.43, 18.04], [-0.0, 6.86, 18.04], [3.01, 6.86, 18.04], [1.51, 10.29, 18.04], [-2.05, 5.66, 18.04], [0.55, 11.5, 18.04], [3.97, 8.06, 18.04], [0.55, 9.09, 18.04], [2.46, 10.29, 19.24], [2.05, 6.86, 19.24], [-0.96, 3.43, 20.27], [5.47, 6.86, 20.27], [-4.52, 6.87, 21.45], [-3.0, 3.43, 21.45], [0.0, 10.28, 21.46], [4.53, 6.86, 21.48], [0.97, 9.09, 21.49], [3.57, 8.06, 21.5], [0.96, 11.49, 21.5], [-2.47, 5.67, 21.49], [5.48, 6.84, 22.7], [-0.98, 3.47, 22.7], [2.03, 6.81, 23.65], [2.52, 10.3, 23.79], [-1.52, 3.45, 25.05], [0.02, 6.86, 24.88], [3.05, 6.85, 24.78], [1.44, 10.37, 24.86], [-2.02, 5.66, 24.81], [0.45, 11.52, 24.73], [3.95, 8.07, 24.79], [0.57, 9.12, 24.92], [2.29, 10.62, 26.18], [2.08, 6.85, 26.01], [-0.6, 4.55, 38.26], [-1.47, 6.88, 37.33], [-2.34, 4.62, 36.44], [-0.19, 3.46, 35.45], [-1.05, 5.76, 34.43], [-1.92, 3.49, 33.47], [-2.77, 5.75, 32.48], [-0.63, 4.62, 31.52], [-1.51, 6.92, 30.48], [-2.33, 4.64, 29.49], [-0.2, 8.04, 28.63], [-0.99, 5.82, 27.7], [-3.61, 7.98, 38.26], [1.54, 3.45, 37.33], [0.67, 1.19, 36.44], [-3.2, 6.89, 35.45], [1.96, 2.33, 34.43], [-4.93, 6.92, 33.47], [0.25, 2.32, 32.49], [-3.63, 8.04, 31.49], [1.53, 3.49, 30.51], [0.65, 1.18, 29.49], [2.86, 4.67, 28.71], [1.94, 2.57, 27.7], [2.41, 10.27, 38.26], [-4.49, 5.74, 37.33], [0.67, 10.34, 36.44], [2.82, 9.18, 35.45], [1.96, 11.48, 34.43], [1.1, 9.2, 33.47], [0.25, 11.47, 32.49], [2.39, 10.34, 31.52], [-4.49, 5.79, 30.47], [0.65, 10.3, 29.55], [-3.24, 6.92, 28.49], [1.86, 11.47, 27.77], [2.41, 5.7, 38.26], [1.54, 8.03, 37.33], [0.67, 5.76, 36.44], [2.82, 4.61, 35.45], [1.96, 6.9, 34.43], [1.1, 4.63, 33.47], [0.24, 6.9, 32.49], [2.39, 5.77, 31.54], [1.52, 8.05, 30.52], [0.66, 5.75, 29.54], [2.85, 9.2, 28.7], [1.99, 7.0, 27.77], [5.42, 6.84, 38.26], [-1.47, 2.31, 37.33], [3.68, 6.91, 36.44], [-0.19, 12.61, 35.45], [4.97, 8.05, 34.43], [4.11, 5.77, 33.47], [3.25, 8.04, 32.49], [5.41, 6.91, 31.53], [-1.47, 2.35, 30.54], [3.73, 6.93, 29.55], [-0.22, 3.49, 28.62], [-1.06, 1.26, 27.68], [-0.6, 9.13, 38.26], [-1.47, 11.46, 37.33], [-2.34, 9.19, 36.44], [-0.19, 8.04, 35.45], [-1.05, 10.33, 34.43], [-1.92, 8.06, 33.47], [-2.77, 10.32, 32.49], [-0.62, 9.19, 31.53], [-1.47, 11.49, 30.55], [-2.33, 9.18, 29.49], [-0.22, 12.63, 28.62], [-1.05, 10.39, 27.75]], "relaxed_positions_A": [[-0.99, 10.29, 6.54], [-0.52, 6.86, 6.54], [-4.61, 6.86, 7.79], [-2.92, 10.29, 7.79], [0.02, 3.43, 7.66], [-1.52, 6.86, 7.67], [1.02, 2.24, 7.65], [-2.53, 8.05, 7.65], [1.02, 4.62, 7.65], [3.49, 5.67, 7.65], [-0.63, 6.86, 8.95], [-0.87, 10.29, 8.95], [-3.99, 6.86, 9.97], [2.48, 3.43, 9.97], [-1.49, 10.29, 11.17], [6.0, 6.86, 11.17], [-3.02, 6.86, 11.17], [1.51, 3.43, 11.17], [3.96, 5.66, 11.17], [0.56, 4.64, 11.18], [-2.07, 8.07, 11.17], [0.56, 2.23, 11.17], [2.46, 3.43, 12.38], [-3.97, 6.86, 12.38], [-0.96, 10.29, 13.41], [-0.55, 6.86, 13.41], [1.51, 6.86, 14.61], [3.01, 3.43, 14.61], [0.0, 3.43, 14.61], [-1.51, 6.86, 14.61], [0.96, 2.23, 14.61], [-2.46, 8.06, 14.61], [0.96, 4.63, 14.61], [3.56, 5.66, 14.61], [-0.55, 6.86, 15.81], [-0.96, 10.29, 15.81], [-3.97, 6.86, 16.84], [2.46, 3.43, 16.84], [-1.51, 10.29, 18.04], [6.02, 6.86, 18.04], [-3.01, 6.86, 18.04], [1.51, 3.43, 18.04], [3.97, 5.66, 18.04], [0.55, 4.63, 18.04], [-2.05, 8.06, 18.04], [0.55, 2.23, 18.04], [2.46, 3.43, 19.24], [-3.97, 6.86, 19.24], [-0.96, 10.29, 20.27], [-0.55, 6.86, 20.27], [1.5, 6.85, 21.45], [3.01, 3.43, 21.44], [-0.02, 3.44, 21.49], [-1.5, 6.86, 21.48], [0.94, 2.23, 21.5], [-2.46, 8.06, 21.48], [0.96, 4.63, 21.47], [3.56, 5.65, 21.47], [-0.53, 6.85, 22.67], [-0.97, 10.26, 22.67], [-3.98, 6.87, 23.72], [2.46, 3.41, 23.67], [-1.55, 10.25, 24.89], [-5.99, 6.84, 25.01], [-2.96, 6.88, 24.87], [1.42, 3.31, 24.78], [3.98, 5.63, 24.86], [0.57, 4.57, 24.91], [-1.96, 8.04, 24.78], [0.41, 2.18, 24.66], [2.34, 3.0, 26.01], [-3.84, 6.95, 26.12], [-0.99, 3.43, 6.54], [5.51, 6.86, 6.54], [1.41, 6.86, 7.79], [-2.92, 3.43, 7.79], [0.02, 10.29, 7.66], [4.5, 6.86, 7.67], [1.02, 9.11, 7.65], [3.49, 8.05, 7.65], [1.02, 11.48, 7.65], [-2.53, 5.67, 7.65], [5.39, 6.86, 8.95], [-0.87, 3.43, 8.95], [2.03, 6.86, 9.97], [2.48, 10.29, 9.97], [-1.49, 3.43, 11.17], [-0.02, 6.86, 11.17], [3.0, 6.86, 11.17], [1.51, 10.29, 11.17], [-2.06, 5.66, 11.17], [0.56, 11.5, 11.18], [3.96, 8.07, 11.17], [0.56, 9.09, 11.17], [2.46, 10.29, 12.38], [2.05, 6.86, 12.38], [-0.96, 3.43, 13.41], [5.47, 6.86, 13.41], [-4.52, 6.86, 14.61], [3.01, 10.29, 14.61], [0.0, 10.29, 14.61], [4.52, 6.86, 14.61], [0.96, 9.09, 14.61], [3.56, 8.06, 14.61], [0.96, 11.5, 14.61], [-2.46, 5.66, 14.61], [5.47, 6.86, 15.81], [-0.96, 3.43, 15.81], [2.05, 6.86, 16.84], [2.46, 10.29, 16.84], [-1.51, 3.43, 18.04], [0.0, 6.86, 18.04], [3.01, 6.86, 18.04], [1.51, 10.29, 18.04], [-2.05, 5.66, 18.04], [0.55, 11.5, 18.04], [3.97, 8.06, 18.04], [0.55, 9.09, 18.04], [2.46, 10.29, 19.24], [2.05, 6.86, 19.24], [-0.96, 3.43, 20.27], [5.47, 6.86, 20.27], [-4.53, 6.86, 21.48], [-3.0, 3.43, 21.5], [0.0, 10.28, 21.48], [4.52, 6.85, 21.49], [0.97, 9.08, 21.49], [3.56, 8.06, 21.49], [0.96, 11.49, 21.5], [-2.47, 5.66, 21.48], [5.48, 6.84, 22.69], [-0.98, 3.48, 22.69], [2.02, 6.81, 23.68], [2.52, 10.29, 23.82], [-1.52, 3.45, 25.08], [0.02, 6.84, 24.91], [3.04, 6.83, 24.82], [1.45, 10.35, 24.91], [-2.03, 5.65, 24.82], [0.47, 11.51, 24.76], [3.94, 8.07, 24.83], [0.58, 9.1, 24.95], [2.3, 10.59, 26.23], [2.08, 6.8, 26.05], [-0.59, 4.55, 38.29], [-1.47, 6.88, 37.37], [-2.34, 4.62, 36.47], [-0.18, 3.46, 35.49], [-1.04, 5.76, 34.46], [-1.91, 3.49, 33.5], [-2.76, 5.76, 32.51], [-0.62, 4.62, 31.54], [-1.49, 6.92, 30.5], [-2.34, 4.65, 29.53], [-0.21, 8.08, 28.63], [-1.03, 5.84, 27.73], [-3.6, 7.98, 38.29], [1.54, 3.45, 37.37], [0.68, 1.19, 36.47], [-3.19, 6.9, 35.49], [1.97, 2.33, 34.46], [-4.92, 6.92, 33.5], [0.26, 2.33, 32.52], [-3.62, 8.04, 31.5], [1.53, 3.49, 30.54], [0.65, 1.2, 29.53], [2.85, 4.71, 28.75], [1.91, 2.63, 27.75], [2.42, 10.27, 38.29], [-4.48, 5.74, 37.37], [0.68, 10.34, 36.47], [2.83, 9.18, 35.49], [1.97, 11.48, 34.46], [1.1, 9.2, 33.5], [0.26, 11.47, 32.52], [2.4, 10.34, 31.53], [-4.48, 5.79, 30.51], [0.64, 10.32, 29.58], [-3.24, 6.94, 28.55], [1.83, 11.55, 27.83], [2.42, 5.7, 38.29], [1.54, 8.03, 37.37], [0.68, 5.76, 36.47], [2.83, 4.61, 35.49], [1.97, 6.9, 34.46], [1.1, 4.63, 33.5], [0.24, 6.9, 32.52], [2.39, 5.77, 31.56], [1.51, 8.05, 30.55], [0.65, 5.77, 29.57], [2.82, 9.23, 28.7], [1.94, 7.05, 27.82], [5.43, 6.84, 38.29], [-1.47, 2.31, 37.37], [3.69, 6.91, 36.47], [-0.18, 12.61, 35.49], [4.98, 8.05, 34.46], [4.11, 5.77, 33.5], [3.26, 8.04, 32.52], [5.43, 6.91, 31.54], [-1.46, 2.35, 30.55], [3.71, 6.95, 29.59], [-0.24, 3.54, 28.64], [-1.06, 1.28, 27.73], [-0.59, 9.13, 38.29], [-1.47, 11.46, 37.37], [-2.34, 9.19, 36.47], [-0.18, 8.04, 35.49], [-1.04, 10.33, 34.46], [-1.91, 8.06, 33.5], [-2.76, 10.33, 32.52], [-0.62, 9.19, 31.55], [-1.47, 11.49, 30.57], [-2.33, 9.2, 29.53], [-0.23, 12.67, 28.66], [-1.09, 10.44, 27.77]], "largest_force_eV_per_A": 0.041}, "run_times": ["structure search with the learned potential PET-MAD and D3 (216 atoms): 519 s on 16 vCPUs (AMD EPYC).", "r²SCAN+rVV10 potentials and edges of a bulk crystal in our DFT code (12 atoms): 15 s on 16 vCPUs (Intel Xeon).", "HSE06 band edges of a bulk crystal in our DFT code (12 atoms): 9 s on 16 vCPUs (AMD EPYC).", "r²SCAN+rVV10 relaxation of a slab in our DFT code, 3 runs (72 to 216 atoms): 46 to 765 s each on 16 vCPUs (Intel Xeon).", "r²SCAN+rVV10 single point of a slab in our DFT code (216 atoms): 205 s on 60 vCPUs (AMD EPYC).", "r²SCAN+rVV10 single point of a slab in our DFT code, 2 runs (72 to 144 atoms): 82 to 220 s each on 16 vCPUs (Intel Xeon)."]}